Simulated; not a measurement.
{"series": "Local modes of O_C–S_C in 4H-SiC, by charge", "what_changes": "the charge", "about": "These values are gathered from the members' own records, and the series may have further members that aren't given here. A pair of members is compared in the methods that have both. The methods disagree on it if two put it in opposite orders, each by more than any stated margin, and it's otherwise too close to tell if one is within that margin. Signs are counted likewise. A percentage is null where the mean size is within the margin. Agreement between methods doesn't show that they're right.", "quantities": [{"quantity": "the harmonic wavenumber of the highest local vibrational mode of the defect's light atoms and their neighbours, in cm⁻¹", "methods_and_checks": ["Plane-wave PAW DFT in VASP, by finite displacements, in cells of 64 to 224 sites. Each method relaxes the defect itself, on one fixed lattice. A mode counts as local only outside the host's phonon bands, so a defect with none may still vibrate faster than one whose mode lies in a gap between them. Another method's value is for the mode that is highest in r²SCAN, though it may not be that method's own highest. It's r²SCAN's value times their ratio, which may be from a smaller cell or fewer k-points. A small v is a vacancy. For modes of heavier atoms, r²SCAN passed a check against 45 measured lines in semiconductors, with none in an oxide. It found no mode for one. Its harmonic values of the rest were 2.0% off on average and 9% at worst, and its changes between defects in one host were 8% off, with the right sign in 269 of the 270 that were over 3%. HSE06 was about 2% off, and PBEsol and RPBE 3 to 4% too low."], "members": [{"member": "0", "note": "In r²SCAN it lies 7% above the host's phonon bands. The light atom with the largest share is O (66%), which is nearest to Si at 1.63 Å and Si at 1.67 Å. Its form may be metastable in r²SCAN.", "r²SCAN": 1025.0, "HSE06": 1036.0}, {"member": "+1", "note": "In r²SCAN no such mode was found. A small gap between its levels may soften it. It's sensitive to the cell's size."}, {"member": "+2", "note": "In r²SCAN it lies in the gap between the host's phonon bands, from 627 to 740 cm⁻¹. The light atom with the largest share is O (58%), which is nearest to Si at 1.75 Å and Si at 1.76 Å.", "r²SCAN": 665.0, "HSE06": 661.0, "PBEsol": 658.0, "RPBE": 656.0}], "agreement": {"margin": 10.0, "all methods": {"on_each_member's_sign": {"agree": 2, "disagree": 0}, "on_each_pair's_order": {"agree": 1, "disagree": 0}}, "HSE06 against r²SCAN": {"on_each_member's_sign": {"agree": 2, "disagree": 0}, "on_each_pair's_order": {"agree": 1, "disagree": 0}, "mean_difference": 3.5, "mean_absolute_difference_as_percent_of_the_mean_size": 0.9, "mean_absolute_difference_in_changes_between_members_as_percent_of_their_mean_size": 4.2}}}]}